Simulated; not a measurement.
{"formula": "Li2CeBr6", "space_group": "P-31c", "property": "effective masses", "method": {"name": "r²SCAN+rVV10 without spin–orbit coupling or phonons, as the bare bands' conductivity masses, averaged over each edge's carriers at 300 K", "program": "The DFT code and BoltzTraP2 26.3.1"}, "notes": ["A carrier's mass is the harmonic mean over directions.", "The distance to the next band is the least at one k-point, among the states within 0.1 eV of the edge.", "Values are capped at 50 mₑ. A heavier mass is only rough, and the interpolation's noise can make it far too light.", "Coordinates of k are in the reciprocal axes of the conventional cell.", "The remaining notes are on the crystal's structure and ground state.", "r²SCAN leaves the 4f electron of trivalent Ce at the Fermi level, which can make an insulator a metal. A partly filled 4f shell has several states in r²SCAN, and a calculation can end in one that is up to 0.1 eV per atom above the lowest.", "The gap of a halide in r²SCAN+rVV10 is typically 25 to 35% too narrow, by our tests."], "caution": "Some of these results are doubtful; see the notes after them.", "values": {"electron_mass_mₑ": "over 50", "electron_masses_by_direction_mₑ": {"in the ab plane": "over 50", "along c": "over 50"}, "electron_density_of_states_mass_mₑ": 45, "effective_density_of_conduction_states_at_300_K_per_cm3": 7.7e+21, "conduction_bottom_at": "near k = (0.11, 0, 0)", "distance_to_the_next_conduction_band_eV": 0.0, "hole_mass_mₑ": 3.8, "hole_masses_by_direction_mₑ": {"in the ab plane": 8.2, "along c": 1.8}, "hole_density_of_states_mass_mₑ": 6.9, "effective_density_of_valence_states_at_300_K_per_cm3": 4.5e+20, "valence_top_at": "near k = (0.11, 0, 0)", "distance_to_the_next_valence_band_eV": 0.0}, "structure": {"cell": {"a": 6.841, "c": 12.547}, "sites": [["Li", "2a", 0, 0, 0.25], ["Li", "2c", "1/3", "2/3", 0.25], ["Ce", "2d", "2/3", "1/3", 0.25], ["Br", "12i", 0.005, 0.3332, 0.1267]], "relaxed_in": "r²SCAN+rVV10", "starting_structure": "a guess, made by putting other elements into another crystal's structure, and relaxing or resizing it with learned potentials"}, "ground_state": {"method": "r²SCAN+rVV10", "program": "dft", "energy_above_hull_meV_per_atom": 0, "magnetic_order": "none"}, "notes_on_the_results": {"notes": ["Electrons, whose edge lies at a point near k = (0.11, 0, 0): 36000 mₑ in the ab plane and 63000 along c, with a harmonic mean of 42000. Their density-of-states mass, with all bands and valleys, is 45.4 mₑ. Two bands meet at the edge, to within 5 meV.", "HSE06 puts the conduction bottom at Γ, so the electrons' masses may differ from these.", "HSE06 puts the valence top at Γ, so the holes' masses may differ from these.", "The conduction band may be cerium's 4f, which r²SCAN misplaces.", "A check of the slopes at some points suggests that the interpolation makes the electrons about 7% too light.", "The remaining notes are on the crystal's structure and ground state.", "Its Ce comes out tetravalent, with no moment, which is doubtful in a compound without N, O, F or Cl: in our tests Ce was trivalent in all 30 such compounds that had a gap and a measured structure, though most of their formulas ask for that. So the real crystal, if it exists, may have moments on Ce, and then a narrower gap or none, whatever the method's usual error."], "on_the_method": {"known_error": "We have no test on bands as narrow as its electrons' and holes', whose masses depend strongly on the functional, and whose real carriers often hop as small polarons."}}, "run_times": {"this_property": ["r²SCAN+rVV10 single point with band energies, 5 runs (18 atoms, 32 k-points): from 7 s (bands at 24 k-points) to 65 s (bands at 320 k-points) on 16 vCPUs, summing to 1.9 min.", "r²SCAN+rVV10 single point with band energies (18 atoms, 32 k-points, bands at 2 k-points): 15 s on 4 vCPUs (Intel Xeon).", "BoltzTraP2, band interpolation and Boltzmann transport (18 atoms, 28 bands, 149 irreducible k-points): 7 s on 4 vCPUs (AMD EPYC).", "Together these used 32 vCPU-minutes."]}}